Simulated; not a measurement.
{"reaction": "YCl3 + CH3CH(CH3)OH → Y(CH3CH(CH3)O)Cl2 + HCl", "what": "Protolysis in the gas: the CH3CH(CH3)O of CH3CH(CH3)OH takes the place of Cl on Y, and that leaves with its H.", "abbreviations": {"CH3CH(CH3)O": "isopropoxide"}, "about": "One reaction of two uncharged molecules in the gas. The first is a precursor for atomic layer or chemical vapour deposition, a fragment of one or the product of its earlier exchanges, and the other a co-reactant, etchant, by-product or radical that it may meet. Such reactions run where doses overlap, and are only analogues of those on a surface. The reaction was listed by rule, so the same pair may react faster in another way, and its molecules may never have been made. Each is taken as a monomer, though some, such as BH3 and many of Al's, dimerise. Formulas show which atoms are joined, and no multiple bonds.", "method": {"program": "PySCF 2.15.1, in Gaussian basis sets with density fitting. Elements beyond Kr have scalar-relativistic core potentials, and lighter ones no relativity.", "search": "The learned potential OrbMol-v2 searched each molecule's shapes, conformers and spins. It sought the path from random guesses with the bonds half made, and by drawing the free molecules together, and followed each saddle down on both sides. Isomers of one complex are taken to interconvert freely.", "structures": "The lowest few forms of each molecule and the lowest path's saddles were relaxed in ωB97X-D3(BJ), in def2-TZVP with def2-SVP on C and H. So were that path's intermediates, and the reactants' complex and the deepest one where the potential binds them by over 34 kJ/mol, in one whole spin. That functional also gave the harmonic vibrations (by finite differences), the dipoles, the Mayer bond orders and the Hirshfeld charges, whose free atoms are spherical, spin-restricted Hartree–Fock ones.", "energies": "Single points on those structures in def2-TZVPD, with no counterpoise correction. ωB97M-V is the main method, and each molecule has the spin that is lowest in it. Open shells are unrestricted, and so is a singlet saddle, pair's complex or molecule with a partly filled d shell, where ωB97X-D3(BJ) finds that lower. Those states were tested for stability only in that functional, from which the others start. The d⁰ molecules of Cr, Ru and Os were tested too, unless a doubt says otherwise, but are taken as open shells only where all four functionals prefer that by 8 kJ/mol or more, since exact exchange favours it. Other singlet molecules are restricted and untested. r²SCAN has no exact exchange, and usually puts barriers too low. Spin–orbit coupling is left out, but for the levels of free O, OH and halogen atoms, which are from separate first-order PBE0 runs in our DFT code.", "CCSD(T)": "On restricted Hartree–Fock orbitals with a frozen core, in def2-TZVPP, plus MP2's change on going to def2-QZVPP. It isn't extrapolated to a complete basis. Transition metals' outer s and p shells, and the d shells of Ga to Br and In to I, are correlated in these valence bases with no counterpoise correction, which overbinds their saddles and complexes (by up to 26 kJ/mol, or 39%, in a few tests in MP2).", "thermal_terms": "Ideal gases at 1 bar, of rigid rotors with unscaled harmonic vibrations, each in one conformer. The entropy of modes under about 100 cm⁻¹ is damped by Grimme's formula. All the methods share these terms.", "rates": "Transition-state theory from the free reactants over each saddle, with Eckart's tunnelling. That is in series with their meeting, as hard spheres 5 Å across, and with the products' parting, by detailed balance with such a meeting (or for a single product, with its falling apart at kT/h). They're forward rates, in the limit of high pressure, with any complex in a steady state. An error of 10 kJ/mol changes one eightfold at 300 °C. The shared entropies' error can be tenfold too, and isn't in the spread."}, "known_errors": ["Against measurements on small molecules, ωB97M-V missed three of our five marks. Its reaction enthalpies are off by 7 kJ/mol on average (8%) in 27 cases with no transition metal, which passed, and by 20 (24%) in 14 with one, which missed. Its 16 rates of abstraction are off threefold on average, which passed. Its 12 other rates are off twentyfold, and their changes between like cases by 106%, which missed. The worst are its only two of transition metals: Ti(NMe2)4 with NH3 is ten million times too slow, for no known reason, and Fe(CO)4 with H2, which changes spin, 20,000 times too fast. Its 20 activation energies are off by 7 kJ/mol (42%), which missed. In that order CCSD(T), which lacks that Ti case, is off by 6%, 16%, elevenfold, eightfold and 21%. Four more cases have no calculated rate. Nearly all the rates are of silanes and germanes, and none is of Mo, W, Ru, Rh or Ir, nor of an exchange between centres, a silylation, an addition to an oxo or a transfer of O.", "In 47 random cases with a rate, most of them small, a separate search from other random starts gave one over ten times higher in 1 (2%), by 300,000 times, and over ten times lower in 2.", "DFT refines only the potential's lowest saddle for a stage, unless that fails. "], "molecules": {"YCl3": {"spin": "singlet", "reacting_bonds": ["Y–Cl 2.43 Å, order 1.02"], "charges_e": ["Y +0.87"], "dipole_D": 0.06, "symmetry_number": 6}, "CH3CH(CH3)OH": {"spin": "singlet", "reacting_bonds": ["H–O 0.96 Å, order 0.98"], "dipole_D": 1.7, "symmetry_number": 1}, "Y(CH3CH(CH3)O)Cl2": {"spin": "singlet", "reacting_bonds": ["Y–O 1.98 Å, order 0.97"], "charges_e": ["Y +0.89"], "dipole_D": 3.56, "symmetry_number": 1}, "HCl": {"spin": "singlet", "reacting_bonds": ["H–Cl 1.28 Å, order 0.99"], "dipole_D": 1.26, "symmetry_number": 1}}, "reaction_enthalpy_at_298_K_kJ_mol": {"ωB97M-V": 27.0, "PW6B95-D3(BJ)": 27.9, "PBE0-D3(BJ)": 30.2, "r²SCAN-D4": 28.4, "CCSD(T)": 22.1, "range": "8.1 kJ/mol, 30% of their mean size", "signs": "agree"}, "of_which_zero_point_kJ_mol": -11.8, "reaction_entropy_at_298_K_J_mol_K": -10.5, "ωB97M-V_reaction_free_energy_at_1_bar_kJ_mol": {"100 °C": 31.5, "200 °C": 33.4, "300 °C": 35.2, "400 °C": 37.0}, "paths": [{"whole_spin": "singlet", "tries": 80, "path": "The lowest found. A lower one may exist.", "stages": [{"no_barrier": "On the potential the free products can fall together into the reactants' complex with no barrier. ωB97X-D3(BJ) single points at 23 places on that approach, from +2 to -210 kJ/mol over those molecules in their lowest spins, show none over 4 kJ/mol, though one between two of them wouldn't show, and that functional and basis tend to bind more than ωB97M-V does."}], "lowest_complexes_found": [{"what": "the reactants' complex", "enthalpy_over_the_free_reactants_at_298_K_kJ_mol": {"ωB97M-V": -147.1, "PW6B95-D3(BJ)": -143.4, "PBE0-D3(BJ)": -143.5, "r²SCAN-D4": -144.2, "range": "3.7 kJ/mol, 3% of their mean size", "signs": "agree"}, "entropy_at_298_K_J_mol_K": -160.8, "parting": ["Y–Cl 2.46 Å, order 0.94", "H–O 0.97 Å, order 0.94"], "forming": ["Y–O 2.29 Å, order 0.33", "H–Cl 3.11 Å, order 0.00"], "charge_on_the_first_reactants_atoms_e": -0.33}]}], "rates": {"no_saddle": "The methods enter only by the reaction's free energy, so their agreement says nothing of the rate's error.", "°C": [100, 200, 300, 400], "log10_rate_constant_cm3_per_molecule_and_s": {"ωB97M-V": [-13.8, -13.0, -12.5, -12.1], "PW6B95-D3(BJ)": [-13.9, -13.1, -12.6, -12.2], "PBE0-D3(BJ)": [-14.3, -13.4, -12.8, -12.4], "r²SCAN-D4": [-14.0, -13.2, -12.6, -12.3], "CCSD(T)": [-13.1, -12.5, -12.1, -11.8], "range": [1.2, 0.9, 0.7, 0.6]}, "ωB97M-V_log10_chance_per_collision": [-4.3, -3.6, -3.1, -2.8], "ωB97M-V_limited_at_300_°C_by": "the products' parting, so this is only a ceiling, and the need to line up can make the real rate far lower"}, "doubts": ["Some of these results are doubtful; see the notes after them."], "notes_on_the_results": {"doubts": ["At 100 °C and 1 bar a complex's free energy in ωB97M-V is 86 kJ/mol under both the free reactants' and the products'. So once collisions have cooled it the pair can be held there, and the products may come far more slowly than this rate, which counts only free reactants."]}, "run_times": ["search over shapes, conformers and spins, with the learned potential OrbMol-v2, 4 runs (2 to 14 atoms): 10 to 25 s each on 4 vCPUs (AMD EPYC).", "ωB97X-D3(BJ) relaxations and vibrations, and single points in four functionals, in PySCF, 2 runs (4 to 14 atoms): 78 to 609 s each on 8 vCPUs (AMD EPYC).", "ωB97X-D3(BJ) relaxations and vibrations, and single points in four functionals, in PySCF, 2 runs (2 to 12 atoms): 8 to 201 s each on 4 vCPUs (AMD EPYC).", "search for a reaction's path, with the learned potential OrbMol-v2 (16 atoms): 443 s on 16 vCPUs (AMD EPYC).", "ωB97X-D3(BJ) single points along a path, in PySCF (16 atoms): 380 s on 8 vCPUs (AMD EPYC).", "ωB97X-D3(BJ) relaxation of a complex, its vibrations, and single points in four functionals, in PySCF (16 atoms): 781 s on 8 vCPUs (AMD EPYC).", "CCSD(T) in a triple-zeta basis, and MP2 in that and a quadruple-zeta one, in PySCF, 2 runs (4 to 12 atoms): 117 to 253 s each on 8 vCPUs (AMD EPYC, Intel Xeon).", "CCSD(T) in a triple-zeta basis, and MP2 in that and a quadruple-zeta one, in PySCF (14 atoms): 2,093 s on 16 vCPUs (Intel Xeon).", "CCSD(T) in a triple-zeta basis, and MP2 in that and a quadruple-zeta one, in PySCF (2 atoms): 4 s on 4 vCPUs (AMD EPYC)."]}